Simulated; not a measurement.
{"formula": "SrTi2O5", "space_group": "C2", "property": "orbital make-up of the electronic states", "method": {"name": "r²SCAN, with Löwdin's projections of the states", "program": "our DFT code", "known_error": "In our tests on 61 crystals, our DFT code and VASP agreed within 0.05 eV on a centre and 1 point on a share nine times in ten, but another choice of orbitals often changes a share by 10 to 60% of itself, and typically moves a centre by 0.1 eV, or by 0.3 for an early metal's d and 0.7 for a metal's p."}, "notes": ["Our DFT code projects the states on free atoms' orbitals, made orthogonal by Löwdin's method, and our own script averages over energy, so counts and shares are approximate.", "A shell's centre is the mean energy of the middle 80% of its filled states, over all its element's atoms, and its marks are the means around their 10% and 90% points. Its count includes its share of the bonds, so a formally empty shell has one too.", "What a shell has below the lowest energy that is counted, as in the 2s bands of N, O and F, is left out, so its count can be short.", "Energies are from the valence-band top, and states are counted down to −12 eV. A shell may have gaps between its marks, so its centre is a mean and needn't be a level. Weight in a distant band can pull a mark far out, and the centre too.", "The shares of the highest filled and the lowest empty state are means over any states that are degenerate with them. Those within 0.3 eV can differ, since a flatter band nearby can outweigh that state.", "The rest of the states lies in shells that aren't named, such as most elements' outer s, or in no orbital, as between the atoms. Most metals' empty p shells aren't projected on, so their neighbours' counts and shares take in part of that weight.", "The empty d shell of Sr is projected on for the shares, and not for the counts.", "The d shell of Sr is wide enough to take in part of the neighbours' states, so its weight in the filled states can be too high.", "The remaining notes are on the crystal's structure and ground state.", "The gap in r²SCAN is typically 20 to 30% too narrow, by our tests."], "structure": {"cell": {"a": 16.694, "b": 3.867, "c": 9.293, "beta": 102.14}, "sites": [["Sr", "2a", 0, 0, 0], ["Sr", "4c", 0.1409, 0.0014, 0.5013], ["Ti", "4c", 0.0384, 0.5237, 0.7088], ["Ti", "4c", 0.162, 0.4955, 0.1957], ["Ti", "4c", 0.2068, 0.4926, 0.8715], ["O", "2b", 0, 0.4898, 0.5], ["O", "4c", 0.0356, 0.9899, 0.7093], ["O", "4c", 0.0512, 0.4913, 0.1911], ["O", "4c", 0.1095, 0.4956, 0.9291], ["O", "4c", 0.154, 0.4966, 0.6804], ["O", "4c", 0.1725, 0.9949, 0.1638], ["O", "4c", 0.202, 0.498, 0.3851], ["O", "4c", 0.2356, 0.9942, 0.8964]], "relaxed_in": "r²SCAN", "starting_structure": "a guess, made by putting other elements into another crystal's structure, and relaxing or resizing it with learned potentials"}, "values": {"filled_shells": {"Ti 3d": {"electrons_per_atom": 2.0, "centre_eV": -3.36, "lower_mark_eV": -4.6, "upper_mark_eV": -1.7}, "O 2p": {"electrons_per_atom": 5.0, "centre_eV": -2.51, "lower_mark_eV": -4.3, "upper_mark_eV": -0.9}}, "shares_within_0.3_eV_of_the_valence_band_top_percent": {"O 2p": 96, "Ti 3d": 2, "Sr 4d": 1, "the rest": 1}, "shares_within_0.3_eV_of_the_conduction_band_bottom_percent": {"Ti 3d": 88, "O 2p": 10, "Sr 4d": 1, "the rest": 1}, "shares_of_the_highest_filled_state_percent": {"O 2p": 96, "Ti 3d": 2, "the rest": 1}, "shares_of_the_lowest_empty_state_percent": {"Ti 3d": 90, "O 2p": 8, "Sr 4d": 2, "the rest": 1}}, "ground_state": {"method": "r²SCAN", "program": "our DFT code", "energy_above_hull_meV_per_atom": 11, "magnetic_order": "none"}, "run_times": {"this_property": ["Our DFT code, r²SCAN single point with density of states, 2 runs (24 atoms, 147 k-points, 1,350-point k-mesh for the density of states): 2.5 to 3.0 min each on 16 vCPUs (AMD EPYC).", "Of these, the runs added for the analysis of the shells (methods run: r²SCAN) used 47 vCPU-minutes.", "Of these, the runs added for the analysis of the band edges (methods run: r²SCAN) used 41 vCPU-minutes.", "A calculation may also rest on runs that weren't added for it."]}}